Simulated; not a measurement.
{"series": "Selective deposition: Ru(tmm)(CO)₃ [tricarbonyl(trimethylenemethane)ruthenium] on a layer of each inhibitor on amorphous SiO₂ with 4.1 OH per nm²", "what_changes": "the inhibitor", "about": "These values are gathered from the members' own records, and the series may have further members that aren't given here. A pair of members is compared in the methods that have both. The methods disagree on it if two put it in opposite orders, each by more than any stated margin, and it's otherwise too close to tell if one is within that margin. Signs are counted likewise. A percentage is null where the mean size is within the margin. Agreement between methods doesn't show that they're right.", "quantities": [{"quantity": "the whole precursor's adsorption energy on the full layer, in eV", "methods_and_checks": ["Plane-wave PAW DFT on slabs in the DFT code. Learned potentials proposed the structures, r²SCAN+rVV10 converged them, and any other method is a single point on those. Energies have no zero-point terms. Each member has the fastest of its searched reactions, by transition-state theory at 250 °C and 10 Pa, so the sort can change along the series. A product can fall back until its by-product leaves, or until a further step uses it up, which is assumed to take a second. An H atom that splits off an arriving molecule on a metal is assumed not to return. The layer is one packing in a small periodic cell, on an ideal slab, and a missing molecule repeats in every cell. A real layer has a range of gaps, and boundaries and dirt, and can spread aside to make room. A co-reactant can also change it, as by hydrolysing a silane's remaining ligands. So these numbers don't say whether a real film grows. No barrier in a layer has been checked against a measurement. Forty cases on layers were searched again, from another seed and with twice the effort. In r²SCAN+rVV10, 76 bound states moved by 0.06 eV on average (5% of the binding), and three were lower by 0.2 to 0.9 eV. 126 reactions' tops moved by 0.15 eV (13% of their mean distance from the gas's level): 12 were lower by 0.2 to 1.3 eV, and 14 higher by 0.2 to 1.0. So the fastest rate at 250 °C moved over a hundredfold on 17 of 75 faces. Both searches share their potentials and their rules for sites, and can miss the same path. These are calculated steps on ideal slabs, and no forecast of whether or where a film grows, even where the methods agree. A rule that we built on such steps called 22 of 50 published cases of selective deposition rightly (44%), where always saying “no selectivity” gets 25."], "members": [{"member": "AcOH [acetic acid]", "r²SCAN+rVV10": -0.61, "rev-vdW-DF2": -0.54, "optB88-vdW": -0.8, "HSE06-D3(BJ)": -0.64, "ωB97M-V": -0.66}, {"member": "BuPO₃H₂ [butylphosphonic acid]", "r²SCAN+rVV10": -0.77, "rev-vdW-DF2": -0.65, "optB88-vdW": -0.97, "HSE06-D3(BJ)": -0.75, "ωB97M-V": -0.83}, {"member": "CF₃COOH [trifluoroacetic acid]", "r²SCAN+rVV10": -0.64, "rev-vdW-DF2": -0.5, "optB88-vdW": -0.77, "HSE06-D3(BJ)": -0.52, "ωB97M-V": -0.62}, {"member": "HCOOH [formic acid]", "r²SCAN+rVV10": -0.54, "rev-vdW-DF2": -0.47, "optB88-vdW": -0.69, "HSE06-D3(BJ)": -0.59, "ωB97M-V": -0.57}, {"member": "Hthd [2,2,6,6-tetramethyl-3,5-heptanedione (enol)]", "r²SCAN+rVV10": -0.55, "rev-vdW-DF2": -0.5, "optB88-vdW": -0.75, "HSE06-D3(BJ)": -0.56, "ωB97M-V": -0.59}, {"member": "IMe [1,3-dimethylimidazol-2-ylidene]", "r²SCAN+rVV10": -0.71, "rev-vdW-DF2": -0.64, "optB88-vdW": -0.9, "HSE06-D3(BJ)": -0.73, "ωB97M-V": -0.75}, {"member": "IiPr [1,3-diisopropylimidazol-2-ylidene]", "r²SCAN+rVV10": -0.68, "rev-vdW-DF2": -0.6, "optB88-vdW": -0.88, "HSE06-D3(BJ)": -0.7, "ωB97M-V": -0.71}, {"member": "MeSO₃H [methanesulfonic acid]", "r²SCAN+rVV10": -0.67, "rev-vdW-DF2": -0.54, "optB88-vdW": -0.83, "HSE06-D3(BJ)": -0.68, "ωB97M-V": -0.72}, {"member": "PhCOOH [benzoic acid]", "r²SCAN+rVV10": -0.6, "rev-vdW-DF2": -0.5, "optB88-vdW": -0.79, "HSE06-D3(BJ)": -0.56, "ωB97M-V": -0.7}, {"member": "PhPO₃H₂ [phenylphosphonic acid]", "r²SCAN+rVV10": -0.58, "rev-vdW-DF2": -0.5, "optB88-vdW": -0.74, "HSE06-D3(BJ)": -0.6, "ωB97M-V": -0.66}, {"member": "Si(nBu)(OH)₃ [butyltrihydroxysilane]", "r²SCAN+rVV10": -0.68, "rev-vdW-DF2": -0.59, "optB88-vdW": -0.91, "HSE06-D3(BJ)": -0.67, "ωB97M-V": -0.76}, {"member": "Si(nPr)(OMe)₃ [trimethoxy(propyl)silane]", "r²SCAN+rVV10": -0.45, "rev-vdW-DF2": -0.4, "optB88-vdW": -0.62, "HSE06-D3(BJ)": -0.46, "ωB97M-V": -0.5}, {"member": "SiMe(NMe₂)₃ [tris(dimethylamino)(methyl)silane]", "r²SCAN+rVV10": -0.64, "rev-vdW-DF2": -0.59, "optB88-vdW": -0.84, "HSE06-D3(BJ)": -0.69, "ωB97M-V": -0.69}, {"member": "SiMe₂(C₂H₄CF₃)(NMe₂) [(dimethylamino)dimethyl(3,3,3-trifluoropropyl)silane]", "r²SCAN+rVV10": -0.65, "rev-vdW-DF2": -0.54, "optB88-vdW": -0.84, "HSE06-D3(BJ)": -0.57, "ωB97M-V": -0.65}, {"member": "SiMe₂(nBu)(NMe₂) [butyl(dimethylamino)dimethylsilane]", "r²SCAN+rVV10": -0.42, "rev-vdW-DF2": -0.39, "optB88-vdW": -0.59, "HSE06-D3(BJ)": -0.45, "ωB97M-V": -0.47}, {"member": "SiMe₂(tBu)(NMe₂) [(tert-butyl)(dimethylamino)dimethylsilane]", "r²SCAN+rVV10": -0.65, "rev-vdW-DF2": -0.58, "optB88-vdW": -0.91, "HSE06-D3(BJ)": -0.69, "ωB97M-V": -0.74}, {"member": "SiPh(OMe)₃ [trimethoxy(phenyl)silane]", "r²SCAN+rVV10": -0.68, "rev-vdW-DF2": -0.58, "optB88-vdW": -0.84, "HSE06-D3(BJ)": -0.69, "ωB97M-V": -0.73}, {"member": "nPrCOOH [butanoic acid]", "r²SCAN+rVV10": -0.7, "rev-vdW-DF2": -0.63, "optB88-vdW": -0.94, "HSE06-D3(BJ)": -0.69, "ωB97M-V": -0.75}, {"member": "tBuCOOH [pivalic acid]", "r²SCAN+rVV10": -0.64, "rev-vdW-DF2": -0.56, "optB88-vdW": -0.89, "HSE06-D3(BJ)": -0.64, "ωB97M-V": -0.73}, {"member": "triazole [1,2,4-triazole]", "r²SCAN+rVV10": -0.6, "rev-vdW-DF2": -0.51, "optB88-vdW": -0.77, "HSE06-D3(BJ)": -0.61, "ωB97M-V": -0.64}]}, {"quantity": "the energy of the fastest reaction's top on the full layer, from the reactants, in eV"}, {"quantity": "the whole precursor's adsorption energy on the layer with one molecule missing, in eV", "methods_and_checks": ["Plane-wave PAW DFT on slabs in the DFT code. Learned potentials proposed the structures, r²SCAN+rVV10 converged them, and any other method is a single point on those. Energies have no zero-point terms. Each member has the fastest of its searched reactions, by transition-state theory at 250 °C and 10 Pa, so the sort can change along the series. A product can fall back until its by-product leaves, or until a further step uses it up, which is assumed to take a second. An H atom that splits off an arriving molecule on a metal is assumed not to return. The layer is one packing in a small periodic cell, on an ideal slab, and a missing molecule repeats in every cell. A real layer has a range of gaps, and boundaries and dirt, and can spread aside to make room. A co-reactant can also change it, as by hydrolysing a silane's remaining ligands. So these numbers don't say whether a real film grows. No barrier in a layer has been checked against a measurement. Forty cases on layers were searched again, from another seed and with twice the effort. In r²SCAN+rVV10, 76 bound states moved by 0.06 eV on average (5% of the binding), and three were lower by 0.2 to 0.9 eV. 126 reactions' tops moved by 0.15 eV (13% of their mean distance from the gas's level): 12 were lower by 0.2 to 1.3 eV, and 14 higher by 0.2 to 1.0. So the fastest rate at 250 °C moved over a hundredfold on 17 of 75 faces. Both searches share their potentials and their rules for sites, and can miss the same path. These are calculated steps on ideal slabs, and no forecast of whether or where a film grows, even where the methods agree. A rule that we built on such steps called 22 of 50 published cases of selective deposition rightly (44%), where always saying “no selectivity” gets 25."], "members": [{"member": "AcOH [acetic acid]", "r²SCAN+rVV10": -0.65, "rev-vdW-DF2": -0.53, "optB88-vdW": -0.79, "HSE06-D3(BJ)": -0.65, "ωB97M-V": -0.69}, {"member": "BuPO₃H₂ [butylphosphonic acid]", "r²SCAN+rVV10": -0.7, "rev-vdW-DF2": -0.6, "optB88-vdW": -0.95, "HSE06-D3(BJ)": -0.71, "ωB97M-V": -0.81}, {"member": "CF₃COOH [trifluoroacetic acid]", "r²SCAN+rVV10": -0.65, "rev-vdW-DF2": -0.53, "optB88-vdW": -0.8, "HSE06-D3(BJ)": -0.6, "ωB97M-V": -0.67}, {"member": "HCOOH [formic acid]", "r²SCAN+rVV10": -0.6, "rev-vdW-DF2": -0.46, "optB88-vdW": -0.74, "HSE06-D3(BJ)": -0.59, "ωB97M-V": -0.63}, {"member": "Hthd [2,2,6,6-tetramethyl-3,5-heptanedione (enol)]", "r²SCAN+rVV10": -0.82, "rev-vdW-DF2": -0.69, "optB88-vdW": -1.03, "HSE06-D3(BJ)": -0.84, "ωB97M-V": -0.88}, {"member": "MeSO₃H [methanesulfonic acid]", "r²SCAN+rVV10": -0.83, "rev-vdW-DF2": -0.75, "optB88-vdW": -1.06, "HSE06-D3(BJ)": -0.89, "ωB97M-V": -0.86}, {"member": "PhCOOH [benzoic acid]", "r²SCAN+rVV10": -0.82, "rev-vdW-DF2": -0.76, "optB88-vdW": -1.08, "HSE06-D3(BJ)": -0.87, "ωB97M-V": -0.89}, {"member": "PhPO₃H₂ [phenylphosphonic acid]", "r²SCAN+rVV10": -0.81, "rev-vdW-DF2": -0.74, "optB88-vdW": -1.04, "HSE06-D3(BJ)": -0.87, "ωB97M-V": -0.88}, {"member": "Si(nBu)(OH)₃ [butyltrihydroxysilane]", "r²SCAN+rVV10": -0.66, "rev-vdW-DF2": -0.56, "optB88-vdW": -0.91, "HSE06-D3(BJ)": -0.66, "ωB97M-V": -0.71}, {"member": "Si(nPr)(OMe)₃ [trimethoxy(propyl)silane]", "r²SCAN+rVV10": -0.84, "rev-vdW-DF2": -0.77, "optB88-vdW": -1.09, "HSE06-D3(BJ)": -0.84, "ωB97M-V": -0.88}, {"member": "SiMe(NMe₂)₃ [tris(dimethylamino)(methyl)silane]", "r²SCAN+rVV10": -0.8, "rev-vdW-DF2": -0.69, "optB88-vdW": -0.99, "HSE06-D3(BJ)": -0.85, "ωB97M-V": -0.85}, {"member": "SiMe₂(C₂H₄CF₃)(NMe₂) [(dimethylamino)dimethyl(3,3,3-trifluoropropyl)silane]", "r²SCAN+rVV10": -0.66, "rev-vdW-DF2": -0.6, "optB88-vdW": -0.93, "HSE06-D3(BJ)": -0.75, "ωB97M-V": -0.75}, {"member": "SiMe₂(nBu)(NMe₂) [butyl(dimethylamino)dimethylsilane]", "r²SCAN+rVV10": -0.68, "rev-vdW-DF2": -0.57, "optB88-vdW": -0.88, "HSE06-D3(BJ)": -0.73, "ωB97M-V": -0.74}, {"member": "SiMe₂(tBu)(NMe₂) [(tert-butyl)(dimethylamino)dimethylsilane]", "r²SCAN+rVV10": -0.66, "rev-vdW-DF2": -0.56, "optB88-vdW": -0.88, "HSE06-D3(BJ)": -0.69, "ωB97M-V": -0.75}, {"member": "SiPh(OMe)₃ [trimethoxy(phenyl)silane]", "r²SCAN+rVV10": -0.78, "rev-vdW-DF2": -0.68, "optB88-vdW": -0.99, "HSE06-D3(BJ)": -0.83, "ωB97M-V": -0.83}, {"member": "nPrCOOH [butanoic acid]", "r²SCAN+rVV10": -0.63, "rev-vdW-DF2": -0.54, "optB88-vdW": -0.8, "HSE06-D3(BJ)": -0.62, "ωB97M-V": -0.66}, {"member": "tBuCOOH [pivalic acid]", "r²SCAN+rVV10": -0.72, "rev-vdW-DF2": -0.64, "optB88-vdW": -0.96, "HSE06-D3(BJ)": -0.75, "ωB97M-V": -0.76}, {"member": "triazole [1,2,4-triazole]", "r²SCAN+rVV10": -0.66, "rev-vdW-DF2": -0.61, "optB88-vdW": -0.85, "HSE06-D3(BJ)": -0.7, "ωB97M-V": -0.7}]}, {"quantity": "the energy of the fastest reaction's top on the layer with one molecule missing, from the reactants, in eV"}]}